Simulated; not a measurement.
{"material": "P-4m2 AlInAs₂(100) [zincblende (110)] on R-3m Ba₃V₂O₈(0001)", "family": "junctions of semiconductors and insulators", "design": {"substrate": "Ba3V2O8", "film": "AlInAs2", "fit": 1}, "method": "One abrupt interface between two stoichiometric slabs in vacuum, at 0 K, with the film strained to the substrate. Indices are on the axes of each space group's standard setting. Each crystal was relaxed beforehand in r²SCAN+rVV10 in VASP. The learned potential PET-MAD ranked its faces and endings, and with D3 chose the arrangement, and but for magnetic metals and some other magnets set the film's thinning and inner displacements and each slab's far face, which DFT holds as they are. r²SCAN+rVV10 in our DFT code (PAW, 480 eV, dipole correction) relaxed up to 6 Å on each side of the interface, and the same atoms of each slab alone, for up to three pairs of endings. The values are those of the pair with the highest work of separation less the cost of its two cuts, which is the potential's less what the bare slabs gain in DFT. Band edges are those of the unstrained bulk crystals in HSE06, plus any spin–orbit shift from r²SCAN in VASP, lined up by the atoms' potentials in each slab's middle, and followed to the interface along any field there.", "check_against_measurements": {"summary": "The valence offsets were compared with published measurements on 103 pairs, whatever face was measured, and the conduction offsets on 40, many of them derived from measured gaps. They were 0.91 and 0.93 eV off (root mean square). Half of the valence offsets were within 0.38 eV, but 19 missed by over 1 eV, and the worst by 3.9 eV. Sorted afterwards, those with a face that is said to be made neutral by a partly filled plane, or with a warning of a field, did no better than predicting no change, and those with a gap of over 6 eV were about 1.2 eV off. The work and the dipole are unchecked. About a fifth of the library was added after this comparison: most of its magnets, ordered alloys and semimetals, every crystal of over 24 atoms, and those with Pr, Nd or a noble gas.", "properties": {"valence offset": {"bar": "missed, with a mean error in a change of 0.92 eV, against a bar of 0.35 and 1.76 for predicting no change", "least_change_taken_as_resolved": "0.95 eV"}, "conduction offset": {"bar": "missed, with a mean error in a change of 0.70 eV, against a bar of 0.35 and 1.42 for predicting no change", "least_change_taken_as_resolved": "0.95 eV"}}}, "known_limit": "Our DFT code often warns that a k-mesh, which is shifted off Γ, lacks the crystal's symmetry. For 107 bulk crystals with that warning, the HSE06 gaps were within 0.1 eV of VASP's. Its effect on the slabs is untested.", "warnings": ["Under this face, AlInAs₂'s ordered cell has planes with unlike shares of In and Al, where a random alloy's are alike. So its bare levels and the values belong to this ordering and ending, and needn't be the alloy's.", "AlInAs₂ is a small ordered cell, which stands for a crystal whose mixed atoms are usually disordered. Its gap and band edges may differ from a random one's by a few tenths of an eV.", "Nothing tests how far the two crystals would react in time, or whether this interface could be grown. Other faces, endings or oxygen contents can give very different values."], "substrate": {"formula": "Ba3V2O8", "space_group": "R-3m", "lattice_lengths_A": [5.751, 5.751, 21.286], "face": "(0001)", "cells_in_the_ending": 1, "outer_planes_before_relaxing": "Ba, O₃ at 0.6 Å, V at 1.2 Å, BaO₂ at 2.7 Å", "on_the_relaxed_bare_face": "each element's outermost atom lies at a depth of 0.0 Å for Ba, 0.4 Å for O and 1.0 Å for V", "hse06_gap_eV": 5.34, "r2scan_rvv10_gap_without_spin_orbit_coupling_eV": 4.16, "spin_orbit_coupling_included": true, "bare_ionisation_energy_eV": 5.45, "bare_electron_affinity_eV": 0.11}, "film": {"formula": "AlInAs2", "space_group": "P-4m2", "lattice_lengths_A": [4.14, 4.14, 5.898], "face": "(100)", "cells_in_the_ending": 1, "outer_planes_before_relaxing": "InAs, AlAs at 2.1 Å", "on_the_relaxed_bare_face": "each element's outermost atom lies at a depth of 0.0 Å for As, 0.7 Å for In and 2.2 Å for Al", "note": "The lattice lengths are the unstrained crystal's, and the bare levels the strained film's.", "hse06_gap_eV": 1.4, "r2scan_rvv10_gap_without_spin_orbit_coupling_eV": 1.22, "spin_orbit_coupling_included": true, "bare_ionisation_energy_eV": 5.2, "bare_electron_affinity_eV": 3.8}, "fit": "5 cells of AlInAs₂(100) on 4 of Ba₃V₂O₈(0001), with [001] along [1-210], in 114.6 Å² and 276 atoms; the film is strained by −2.5% and −3.8% in the plane and +2.2% along its normal", "values": {"valence_offset_eV": 0.76, "conduction_offset_eV": -3.18, "work_of_separation_J_per_m2": 0.24, "shortest_distance_across_A": 3.45, "interface_dipole_eV": 0.51, "alignment": "straddling (type I), with the lower conduction edge in AlInAs₂ and the higher valence edge in AlInAs₂"}, "standard_errors": {"work_of_separation_J_per_m2": 0.01, "valence_offset_eV": 0.13, "conduction_offset_eV": 0.13, "interface_dipole_eV": 0.06}, "definitions": {"valence_offset_eV": "The film's valence edge less the substrate's.", "conduction_offset_eV": "The film's conduction edge less the substrate's.", "work_of_separation_J_per_m2": "The energy to part the interface into two relaxed slabs, with the film still strained.", "shortest_distance_across_A": "The shortest distance between an atom of the substrate and one of the film.", "interface_dipole_eV": "How far joining raises the film's levels against the substrate's, from where a common vacuum level puts them.", "standard_errors": "Rough allowances for tied endings, a field in a slab, charge in r²SCAN's bands or a semimetal's gap on the k-mesh. They aren't statistical, and leave out the method's own error."}, "search": ["the learned potential PET-MAD, with D3's dispersion, relaxed 32 placings of 2 pairs of endings, and has a work of separation of 0.25 J/m² for this one", "Ba₃V₂O₈ ends, before relaxing and in one cell of its face, in Ba, O₃ at 0.6 Å, V at 1.2 Å, BaO₂ at 2.7 Å", "AlInAs₂ ends, before relaxing and in one cell of its face, in InAs, AlAs at 2.1 Å", "AlInAs₂'s indices are on its ordered cell's axes, and its (100) is the (110) face of its parent zincblende"], "other_endings": ["in the same DFT with AlInAs₂ ending in AlAs, InAs at 2.1 Å, which ranks 0.03 J/m² behind: valence offset +0.50 eV, conduction offset −3.44 eV, dipole +0.38 eV and work of separation 0.21 J/m², with a bare ionisation energy of 5.33 eV for AlInAs₂ and As–Ba nearest across (its joined cell's furthest atom, of Al, moved 0.68 Å)", "another pair of endings ties with the first, in this ranking or in the potential's alone, so its values could have come first"], "bonding": "shortest distance across 3.45 Å (As–Ba, the film's atom first); contacts within 1.17 times their covalent radii and 0.7 Å of both atoms' shortest: As–Ba 4.4 per nm² at 3.45–3.85 Å, In–Ba 1.7 per nm² at 3.89–3.90 Å", "structure": {"cell_A": [[5.751, 0.0, 0.0], [0.0, 19.921, 0.0], [0.0, 0.0, 60.48]], "symbols": "Ba O O O V O Ba O V O O O Ba Ba O O O V O Ba O V O O O Ba Ba O O O V O Ba O V O O O Ba Ba O O O V O Ba O V O O O Ba Ba O O O V O Ba O V O O O Ba Ba O O O V O Ba O V O O O Ba Ba O O O V O Ba O V O O O Ba Ba O O O V O Ba O V O O O Ba Ba O O O V O Ba O V O O O Ba Ba O O O V O Ba O V O O O Ba Ba O O O V O Ba O V O O O Ba Ba O O O V O Ba O V O O O Ba Al As In As Al As In As Al As In As Al As In As Al As In As Al As In As Al As In As Al As In As Al As In As Al As In As Al As In As Al As In As Al As In As Al As In As Al As In As Al As In As Al As In As Al As In As Al As In As Al As In As Al As In As Al As In As Al As In As Al As In As Al As In As Al As In As Al As In As Al As In As Al As In As Al As In As", "substrate_atoms": 156, "positions_from_the_learned_potential_A": [[2.88, 4.98, 7.14], [4.27, 2.44, 7.59], [1.5, 2.48, 7.6], [2.85, 0.06, 7.58], [2.88, 1.66, 8.19], [5.75, 19.92, 9.6], [0.0, 3.33, 9.68], [2.88, 1.64, 9.9], [5.75, 0.0, 11.31], [1.48, 4.17, 11.88], [4.27, 4.17, 11.88], [5.75, 1.62, 11.88], [2.88, 1.66, 12.45], [5.75, 3.32, 14.09], [1.4, 0.81, 14.66], [4.35, 0.81, 14.66], [2.88, 3.36, 14.66], [5.75, 0.0, 15.24], [0.0, 3.32, 16.69], [2.88, 1.66, 16.82], [2.88, 4.98, 16.95], [5.75, 3.32, 18.39], [4.35, 2.51, 18.98], [1.4, 2.51, 18.98], [5.75, 4.94, 18.98], [0.0, 0.0, 19.55], [2.88, 1.66, 21.18], [1.4, 4.13, 21.76], [4.35, 4.13, 21.76], [5.75, 1.7, 21.76], [5.75, 3.32, 22.32], [2.67, 1.55, 23.73], [0.08, 0.01, 23.97], [0.0, 3.31, 24.02], [2.83, 1.65, 25.43], [1.43, 1.0, 26.15], [4.19, 0.78, 25.96], [3.01, 3.27, 25.93], [5.66, 3.33, 26.5], [0.01, 9.96, 7.14], [1.39, 7.42, 7.59], [4.38, 7.46, 7.6], [5.73, 5.04, 7.58], [0.0, 6.64, 8.19], [2.87, 4.97, 9.6], [2.88, 8.31, 9.68], [0.0, 6.62, 9.9], [2.88, 4.98, 11.31], [4.35, 9.15, 11.88], [1.4, 9.15, 11.88], [2.88, 6.6, 11.88], [0.0, 6.64, 12.45], [2.88, 8.3, 14.09], [4.27, 5.79, 14.66], [1.48, 5.79, 14.66], [5.75, 8.35, 14.66], [2.88, 4.98, 15.24], [2.88, 8.3, 16.69], [5.75, 6.64, 16.82], [5.75, 9.96, 16.95], [2.88, 8.3, 18.39], [1.48, 7.49, 18.98], [4.27, 7.49, 18.98], [2.88, 9.92, 18.98], [2.88, 4.98, 19.55], [5.75, 6.64, 21.18], [4.27, 9.11, 21.76], [1.48, 9.11, 21.76], [2.88, 6.68, 21.76], [2.88, 8.3, 22.33], [0.23, 6.72, 23.76], [2.77, 5.04, 23.96], [2.89, 8.29, 24.04], [0.05, 6.66, 25.47], [4.3, 5.99, 25.92], [1.28, 5.69, 26.14], [0.14, 8.23, 26.13], [3.02, 8.34, 26.56], [2.88, 14.94, 7.14], [4.27, 12.4, 7.59], [1.5, 12.44, 7.6], [2.85, 10.02, 7.58], [2.88, 11.62, 8.19], [5.75, 9.95, 9.6], [0.0, 13.29, 9.68], [2.88, 11.6, 9.9], [5.75, 9.96, 11.31], [1.48, 14.13, 11.88], [4.27, 14.13, 11.88], [5.75, 11.58, 11.88], [2.88, 11.62, 12.45], [5.75, 13.28, 14.09], [1.4, 10.77, 14.66], [4.35, 10.77, 14.66], [2.88, 13.33, 14.66], [5.75, 9.96, 15.24], [0.0, 13.28, 16.69], [2.88, 11.62, 16.82], [2.88, 14.94, 16.95], [5.75, 13.28, 18.39], [4.35, 12.47, 18.98], [1.4, 12.47, 18.98], [5.75, 14.9, 18.98], [0.0, 9.96, 19.55], [2.88, 11.62, 21.18], [1.4, 14.09, 21.76], [4.35, 14.09, 21.76], [5.75, 11.67, 21.76], [5.75, 13.28, 22.32], [2.63, 11.52, 23.71], [0.12, 9.93, 23.97], [5.75, 13.27, 24.02], [2.84, 11.61, 25.41], [1.47, 10.92, 26.15], [4.22, 10.75, 25.91], [3.01, 13.22, 25.93], [5.66, 13.23, 26.5], [0.01, 19.92, 7.14], [1.39, 17.38, 7.59], [4.38, 17.42, 7.6], [5.73, 15.0, 7.58], [0.0, 16.6, 8.19], [2.87, 14.93, 9.6], [2.88, 18.27, 9.68], [0.0, 16.58, 9.9], [2.88, 14.94, 11.31], [4.35, 19.11, 11.88], [1.4, 19.11, 11.88], [2.88, 16.56, 11.88], [0.0, 16.6, 12.45], [2.88, 18.26, 14.09], [4.27, 15.75, 14.66], [1.48, 15.75, 14.66], [5.75, 18.31, 14.66], [2.88, 14.94, 15.24], [2.88, 18.26, 16.69], [5.75, 16.6, 16.82], [5.75, 19.92, 16.95], [2.88, 18.26, 18.39], [1.48, 17.45, 18.98], [4.27, 17.45, 18.98], [2.88, 19.88, 18.98], [2.88, 14.94, 19.55], [5.75, 16.6, 21.18], [4.27, 19.07, 21.76], [1.48, 19.07, 21.76], [2.88, 16.65, 21.76], [2.88, 18.26, 22.32], [0.18, 16.55, 23.76], [2.77, 15.0, 23.96], [2.88, 18.24, 24.02], [0.01, 16.6, 25.47], [4.26, 15.97, 25.96], [1.25, 15.66, 26.17], [0.14, 18.2, 26.04], [2.93, 18.28, 26.52], [3.0, 2.34, 52.55], [1.9, 0.35, 53.34], [0.58, 0.34, 51.04], [4.69, 2.34, 50.82], [3.39, 2.34, 48.74], [2.01, 0.35, 48.82], [0.54, 0.35, 46.66], [4.67, 2.34, 46.67], [3.42, 2.34, 44.55], [2.05, 0.34, 44.55], [0.54, 0.35, 42.43], [4.67, 2.34, 42.43], [3.42, 2.34, 40.32], [2.05, 0.34, 40.31], [0.54, 0.35, 38.2], [4.67, 2.34, 38.2], [3.42, 2.34, 36.08], [2.05, 0.34, 36.08], [0.54, 0.34, 33.99], [4.66, 2.33, 33.96], [3.42, 2.34, 31.82], [2.06, 0.34, 31.85], [0.16, 0.39, 30.14], [4.43, 2.37, 29.59], [3.0, 6.33, 52.55], [1.9, 4.33, 53.34], [0.58, 4.33, 51.04], [4.69, 6.32, 50.82], [3.39, 6.33, 48.74], [2.01, 4.33, 48.82], [0.54, 4.33, 46.66], [4.67, 6.32, 46.67], [3.42, 6.32, 44.55], [2.05, 4.33, 44.55], [0.54, 4.33, 42.43], [4.67, 6.32, 42.43], [3.42, 6.32, 40.32], [2.05, 4.33, 40.31], [0.54, 4.33, 38.2], [4.67, 6.32, 38.2], [3.42, 6.32, 36.08], [2.05, 4.33, 36.08], [0.51, 4.34, 34.02], [4.64, 6.34, 33.94], [3.43, 6.34, 31.78], [2.06, 4.34, 31.91], [0.11, 4.36, 30.28], [4.42, 6.3, 29.52], [3.0, 10.31, 52.55], [1.9, 8.32, 53.34], [0.58, 8.31, 51.04], [4.69, 10.31, 50.82], [3.39, 10.31, 48.74], [2.01, 8.32, 48.82], [0.54, 8.31, 46.66], [4.67, 10.31, 46.67], [3.42, 10.3, 44.55], [2.05, 8.31, 44.55], [0.54, 8.31, 42.43], [4.67, 10.31, 42.43], [3.42, 10.3, 40.32], [2.05, 8.31, 40.31], [0.54, 8.31, 38.2], [4.67, 10.31, 38.2], [3.42, 10.3, 36.08], [2.05, 8.31, 36.08], [0.54, 8.31, 33.99], [4.64, 10.29, 33.94], [3.43, 10.28, 31.77], [2.02, 8.31, 31.83], [0.08, 8.31, 30.15], [4.43, 10.33, 29.52], [3.0, 14.3, 52.55], [1.9, 12.3, 53.34], [0.58, 12.3, 51.04], [4.69, 14.29, 50.82], [3.39, 14.29, 48.74], [2.01, 12.3, 48.82], [0.54, 12.3, 46.66], [4.67, 14.29, 46.67], [3.42, 14.29, 44.55], [2.05, 12.29, 44.55], [0.54, 12.3, 42.43], [4.67, 14.29, 42.43], [3.42, 14.29, 40.32], [2.05, 12.29, 40.31], [0.54, 12.3, 38.2], [4.67, 14.29, 38.2], [3.42, 14.29, 36.08], [2.05, 12.29, 36.08], [0.51, 12.28, 34.02], [4.66, 14.29, 33.96], [3.42, 14.29, 31.82], [2.06, 12.28, 31.91], [0.11, 12.27, 30.29], [4.42, 14.25, 29.58], [3.0, 18.28, 52.55], [1.9, 16.29, 53.34], [0.58, 16.28, 51.04], [4.69, 18.27, 50.82], [3.39, 18.28, 48.74], [2.01, 16.29, 48.82], [0.54, 16.28, 46.66], [4.67, 18.28, 46.67], [3.42, 18.27, 44.55], [2.05, 16.28, 44.55], [0.54, 16.28, 42.43], [4.67, 18.28, 42.43], [3.42, 18.27, 40.32], [2.05, 16.28, 40.31], [0.54, 16.28, 38.2], [4.67, 18.28, 38.2], [3.42, 18.27, 36.08], [2.05, 16.28, 36.08], [0.54, 16.28, 33.99], [4.65, 18.27, 33.95], [3.45, 18.27, 31.8], [2.05, 16.28, 31.84], [0.16, 16.23, 30.12], [4.52, 18.27, 29.59]], "relaxed_positions_A": [[2.88, 4.98, 7.14], [4.27, 2.44, 7.59], [1.5, 2.48, 7.6], [2.85, 0.06, 7.58], [2.88, 1.66, 8.19], [5.75, 19.92, 9.6], [0.0, 3.33, 9.68], [2.88, 1.64, 9.9], [5.75, 0.0, 11.31], [1.48, 4.17, 11.88], [4.27, 4.17, 11.88], [5.75, 1.62, 11.88], [2.88, 1.66, 12.45], [5.75, 3.32, 14.09], [1.4, 0.81, 14.66], [4.35, 0.81, 14.66], [2.88, 3.36, 14.66], [5.75, 0.0, 15.24], [0.0, 3.32, 16.69], [2.88, 1.66, 16.82], [2.88, 4.98, 16.95], [5.75, 3.32, 18.39], [4.35, 2.51, 18.98], [1.4, 2.51, 18.98], [5.75, 4.94, 18.98], [0.0, 0.0, 19.55], [2.88, 1.66, 21.18], [1.4, 4.13, 21.76], [4.35, 4.13, 21.76], [5.75, 1.7, 21.76], [5.75, 3.32, 22.32], [2.7, 1.57, 23.77], [0.05, 0.01, 23.96], [-0.01, 3.32, 24.02], [2.84, 1.65, 25.48], [1.46, 0.93, 26.2], [4.22, 0.82, 26.01], [2.96, 3.27, 26.0], [5.69, 3.33, 26.47], [0.01, 9.96, 7.14], [1.39, 7.42, 7.59], [4.38, 7.46, 7.6], [5.73, 5.04, 7.58], [0.0, 6.64, 8.19], [2.87, 4.97, 9.6], [2.88, 8.31, 9.68], [0.0, 6.62, 9.9], [2.88, 4.98, 11.31], [4.35, 9.15, 11.88], [1.4, 9.15, 11.88], [2.88, 6.6, 11.88], [0.0, 6.64, 12.45], [2.88, 8.3, 14.09], [4.27, 5.79, 14.66], [1.48, 5.79, 14.66], [5.75, 8.35, 14.66], [2.88, 4.98, 15.24], [2.88, 8.3, 16.69], [5.75, 6.64, 16.82], [5.75, 9.96, 16.95], [2.88, 8.3, 18.39], [1.48, 7.49, 18.98], [4.27, 7.49, 18.98], [2.88, 9.92, 18.98], [2.88, 4.98, 19.55], [5.75, 6.64, 21.18], [4.27, 9.11, 21.76], [1.48, 9.11, 21.76], [2.88, 6.68, 21.76], [2.88, 8.3, 22.33], [0.15, 6.75, 23.8], [2.81, 5.02, 23.95], [2.89, 8.3, 24.04], [0.04, 6.66, 25.51], [4.32, 5.95, 25.98], [1.32, 5.73, 26.13], [0.11, 8.23, 26.2], [2.96, 8.33, 26.55], [2.88, 14.94, 7.14], [4.27, 12.4, 7.59], [1.5, 12.44, 7.6], [2.85, 10.02, 7.58], [2.88, 11.62, 8.19], [5.75, 9.95, 9.6], [0.0, 13.29, 9.68], [2.88, 11.6, 9.9], [5.75, 9.96, 11.31], [1.48, 14.13, 11.88], [4.27, 14.13, 11.88], [5.75, 11.58, 11.88], [2.88, 11.62, 12.45], [5.75, 13.28, 14.09], [1.4, 10.77, 14.66], [4.35, 10.77, 14.66], [2.88, 13.33, 14.66], [5.75, 9.96, 15.24], [0.0, 13.28, 16.69], [2.88, 11.62, 16.82], [2.88, 14.94, 16.95], [5.75, 13.28, 18.39], [4.35, 12.47, 18.98], [1.4, 12.47, 18.98], [5.75, 14.9, 18.98], [0.0, 9.96, 19.55], [2.88, 11.62, 21.18], [1.4, 14.09, 21.76], [4.35, 14.09, 21.76], [5.75, 11.67, 21.76], [5.75, 13.28, 22.32], [2.7, 11.54, 23.74], [0.08, 9.93, 23.96], [5.75, 13.28, 24.03], [2.85, 11.6, 25.45], [1.48, 10.87, 26.15], [4.24, 10.76, 25.97], [2.95, 13.21, 25.99], [5.7, 13.23, 26.47], [0.01, 19.92, 7.14], [1.39, 17.38, 7.59], [4.38, 17.42, 7.6], [5.73, 15.0, 7.58], [0.0, 16.6, 8.19], [2.87, 14.93, 9.6], [2.88, 18.27, 9.68], [0.0, 16.58, 9.9], [2.88, 14.94, 11.31], [4.35, 19.11, 11.88], [1.4, 19.11, 11.88], [2.88, 16.56, 11.88], [0.0, 16.6, 12.45], [2.88, 18.26, 14.09], [4.27, 15.75, 14.66], [1.48, 15.75, 14.66], [5.75, 18.31, 14.66], [2.88, 14.94, 15.24], [2.88, 18.26, 16.69], [5.75, 16.6, 16.82], [5.75, 19.92, 16.95], [2.88, 18.26, 18.39], [1.48, 17.45, 18.98], [4.27, 17.45, 18.98], [2.88, 19.88, 18.98], [2.88, 14.94, 19.55], [5.75, 16.6, 21.18], [4.27, 19.07, 21.76], [1.48, 19.07, 21.76], [2.88, 16.65, 21.76], [2.88, 18.26, 22.32], [0.15, 16.54, 23.8], [2.78, 14.98, 23.96], [2.88, 18.24, 24.03], [-0.0, 16.6, 25.51], [4.27, 15.93, 26.02], [1.27, 15.72, 26.23], [0.08, 18.21, 26.06], [2.86, 18.28, 26.51], [2.99, 2.34, 52.52], [1.89, 0.35, 53.32], [0.58, 0.34, 51.02], [4.68, 2.34, 50.8], [3.39, 2.34, 48.72], [2.01, 0.35, 48.79], [0.54, 0.34, 46.64], [4.66, 2.34, 46.64], [3.41, 2.33, 44.52], [2.04, 0.34, 44.52], [0.54, 0.34, 42.41], [4.66, 2.34, 42.41], [3.41, 2.33, 40.29], [2.04, 0.34, 40.29], [0.54, 0.34, 38.17], [4.66, 2.34, 38.17], [3.41, 2.33, 36.06], [2.04, 0.34, 36.06], [0.54, 0.33, 33.94], [4.66, 2.33, 33.94], [3.44, 2.33, 31.8], [2.06, 0.33, 31.8], [0.19, 0.39, 30.02], [4.41, 2.37, 29.55], [2.99, 6.32, 52.52], [1.89, 4.33, 53.32], [0.58, 4.33, 51.02], [4.68, 6.32, 50.8], [3.39, 6.32, 48.72], [2.01, 4.33, 48.79], [0.54, 4.33, 46.64], [4.66, 6.32, 46.64], [3.41, 6.32, 44.52], [2.04, 4.32, 44.52], [0.54, 4.33, 42.41], [4.66, 6.32, 42.41], [3.41, 6.32, 40.29], [2.04, 4.32, 40.29], [0.54, 4.33, 38.17], [4.66, 6.32, 38.17], [3.41, 6.32, 36.06], [2.04, 4.32, 36.06], [0.51, 4.34, 33.98], [4.63, 6.34, 33.92], [3.43, 6.34, 31.74], [2.07, 4.34, 31.88], [0.13, 4.36, 30.23], [4.4, 6.28, 29.47], [2.99, 10.31, 52.52], [1.89, 8.31, 53.32], [0.58, 8.31, 51.02], [4.68, 10.3, 50.8], [3.39, 10.31, 48.72], [2.01, 8.32, 48.79], [0.54, 8.31, 46.64], [4.66, 10.31, 46.64], [3.41, 10.3, 44.52], [2.04, 8.31, 44.52], [0.54, 8.31, 42.41], [4.66, 10.31, 42.41], [3.41, 10.3, 40.29], [2.04, 8.31, 40.29], [0.54, 8.31, 38.17], [4.66, 10.31, 38.17], [3.41, 10.3, 36.06], [2.04, 8.31, 36.06], [0.54, 8.31, 33.94], [4.63, 10.28, 33.92], [3.43, 10.28, 31.74], [2.01, 8.31, 31.78], [0.09, 8.31, 30.03], [4.41, 10.33, 29.47], [2.99, 14.29, 52.52], [1.89, 12.3, 53.32], [0.58, 12.3, 51.02], [4.68, 14.29, 50.8], [3.39, 14.29, 48.72], [2.01, 12.3, 48.79], [0.54, 12.3, 46.64], [4.66, 14.29, 46.64], [3.41, 14.29, 44.52], [2.04, 12.29, 44.52], [0.54, 12.3, 42.41], [4.66, 14.29, 42.41], [3.41, 14.29, 40.29], [2.04, 12.29, 40.29], [0.54, 12.3, 38.17], [4.66, 14.29, 38.17], [3.41, 14.29, 36.06], [2.04, 12.29, 36.06], [0.51, 12.28, 33.98], [4.65, 14.29, 33.94], [3.44, 14.3, 31.79], [2.07, 12.28, 31.88], [0.13, 12.27, 30.23], [4.41, 14.25, 29.54], [2.99, 18.28, 52.52], [1.89, 16.28, 53.32], [0.58, 16.28, 51.02], [4.68, 18.27, 50.8], [3.39, 18.28, 48.72], [2.01, 16.28, 48.79], [0.54, 16.28, 46.64], [4.66, 18.27, 46.64], [3.41, 18.27, 44.52], [2.04, 16.28, 44.52], [0.54, 16.28, 42.41], [4.66, 18.27, 42.41], [3.41, 18.27, 40.29], [2.04, 16.28, 40.29], [0.54, 16.28, 38.17], [4.66, 18.27, 38.17], [3.41, 18.27, 36.06], [2.04, 16.28, 36.06], [0.54, 16.29, 33.94], [4.64, 18.27, 33.93], [3.47, 18.27, 31.76], [2.05, 16.28, 31.8], [0.2, 16.22, 30.01], [4.52, 18.27, 29.54]], "largest_force_eV_per_A": 0.055}, "run_times": ["structure search with the learned potential PET-MAD and D3 (276 atoms): 936 s on 16 vCPUs (AMD EPYC).", "r²SCAN+rVV10 potentials and edges of a bulk crystal in our DFT code, 2 runs (4 to 13 atoms): 4 to 6 s each on 16 vCPUs (AMD EPYC).", "HSE06 band edges of a bulk crystal in our DFT code, 2 runs (4 to 13 atoms): 7 to 21 s each on 16 vCPUs (AMD EPYC).", "r²SCAN+rVV10 relaxation of a slab in our DFT code, 2 runs (276 atoms): 2,163 to 3,305 s each on 60 vCPUs (AMD EPYC, Intel Xeon).", "r²SCAN+rVV10 single point of a slab in our DFT code, 2 runs (276 atoms): 437 to 489 s each on 60 vCPUs (AMD EPYC).", "r²SCAN+rVV10 relaxation of a slab in our DFT code, 3 runs (120 to 156 atoms): 131 to 443 s each on 16 vCPUs (AMD EPYC).", "r²SCAN+rVV10 single point of a slab in our DFT code, 3 runs (120 to 156 atoms): 140 to 215 s each on 16 vCPUs (AMD EPYC)."]}